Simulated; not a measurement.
{"material": "R-3 MgTiO₃(0001) on R-3m KLaS₂(0001)", "family": "junctions of semiconductors and insulators", "design": {"substrate": "KLaS2", "film": "MgTiO3", "fit": 1}, "method": "One abrupt interface between two stoichiometric slabs in vacuum, at 0 K, with the film strained to the substrate. Indices are on the axes of each space group's standard setting. Each crystal was relaxed beforehand in r²SCAN+rVV10 in VASP. The learned potential PET-MAD ranked its faces and endings, and with D3 chose the arrangement, and but for magnetic metals and some other magnets set the film's thinning and inner displacements and each slab's far face, which DFT holds as they are. r²SCAN+rVV10 in our DFT code (PAW, 480 eV, dipole correction) relaxed up to 6 Å on each side of the interface, and the same atoms of each slab alone, for up to three pairs of endings. The values are those of the pair with the highest work of separation less the cost of its two cuts, which is the potential's less what the bare slabs gain in DFT. Band edges are those of the unstrained bulk crystals in HSE06, plus any spin–orbit shift from r²SCAN in VASP, lined up by the atoms' potentials in each slab's middle, and followed to the interface along any field there.", "check_against_measurements": {"summary": "The valence offsets were compared with published measurements on 103 pairs, whatever face was measured, and the conduction offsets on 40, many of them derived from measured gaps. They were 0.91 and 0.93 eV off (root mean square). Half of the valence offsets were within 0.38 eV, but 19 missed by over 1 eV, and the worst by 3.9 eV. Sorted afterwards, those with a face that is said to be made neutral by a partly filled plane, or with a warning of a field, did no better than predicting no change, and those with a gap of over 6 eV were about 1.2 eV off. The work and the dipole are unchecked. About a fifth of the library was added after this comparison: most of its magnets, ordered alloys and semimetals, every crystal of over 24 atoms, and those with Pr, Nd or a noble gas.", "properties": {"valence offset": {"bar": "missed, with a mean error in a change of 0.92 eV, against a bar of 0.35 and 1.76 for predicting no change", "least_change_taken_as_resolved": "0.95 eV"}, "conduction offset": {"bar": "missed, with a mean error in a change of 0.70 eV, against a bar of 0.35 and 1.42 for predicting no change", "least_change_taken_as_resolved": "0.95 eV"}}}, "known_limit": "Our DFT code often warns that a k-mesh, which is shifted off Γ, lacks the crystal's symmetry. For 107 bulk crystals with that warning, the HSE06 gaps were within 0.1 eV of VASP's. Its effect on the slabs is untested.", "warnings": ["Nothing tests how far the two crystals would react in time, or whether this interface could be grown. Other faces, endings or oxygen contents can give very different values."], "caution": "Some of these results are doubtful; see the notes after them.", "substrate": {"formula": "KLaS2", "space_group": "R-3m", "lattice_lengths_A": [4.272, 4.272, 21.785], "face": "(0001)", "cells_in_the_ending": 2, "outer_planes_before_relaxing": "K, S₂ at 2.1 Å", "on_the_relaxed_bare_face": "each element's outermost atom lies at a depth of 0.0 Å for K, 1.7 Å for S and 3.2 Å for La", "hse06_gap_eV": 3.45, "r2scan_rvv10_gap_without_spin_orbit_coupling_eV": 2.95, "spin_orbit_coupling_included": true, "bare_ionisation_energy_eV": 3.09, "bare_electron_affinity_eV": -0.36}, "film": {"formula": "MgTiO3", "space_group": "R-3", "lattice_lengths_A": [5.045, 5.045, 13.805], "face": "(0001)", "cells_in_the_ending": 1, "outer_planes_before_relaxing": "Mg, O₃ at 0.9 Å, Ti at 1.7 Å, Ti at 2.3 Å", "on_the_relaxed_bare_face": "each element's outermost atom lies at a depth of 0.0 Å for Mg, 0.4 Å for O and 1.2 Å for Ti", "note": "The lattice lengths are the unstrained crystal's, and the bare levels the strained film's.", "hse06_gap_eV": 5.27, "r2scan_rvv10_gap_without_spin_orbit_coupling_eV": 4.02, "spin_orbit_coupling_included": false, "bare_ionisation_energy_eV": 6.28, "bare_electron_affinity_eV": 1.02}, "fit": "3 cells of MgTiO₃(0001) on 4 of KLaS₂(0001), with [01-10] along [1-210], in 63.2 Å² and 168 atoms; the film is strained by −2.2% and −2.2% in the plane and +1.6% along its normal", "values": {"valence_offset_eV": -1.26, "conduction_offset_eV": 0.56, "work_of_separation_J_per_m2": 0.89, "shortest_distance_across_A": 2.46, "interface_dipole_eV": 1.93, "alignment": "straddling (type I), with the lower conduction edge in KLaS₂ and the higher valence edge in KLaS₂"}, "standard_errors": {}, "definitions": {"valence_offset_eV": "The film's valence edge less the substrate's.", "conduction_offset_eV": "The film's conduction edge less the substrate's.", "work_of_separation_J_per_m2": "The energy to part the interface into two relaxed slabs, with the film still strained.", "shortest_distance_across_A": "The shortest distance between an atom of the substrate and one of the film.", "interface_dipole_eV": "How far joining raises the film's levels against the substrate's, from where a common vacuum level puts them."}, "search": ["the learned potential PET-MAD, with D3's dispersion, relaxed 32 placings, and has a work of separation of 0.98 J/m² for this one", "KLaS₂(0001) is made neutral by a partly filled outer plane, and ends, before relaxing and in 2 cells of its face, in K, S₂ at 2.1 Å", "MgTiO₃ ends, before relaxing and in one cell of its face, in Mg, O₃ at 0.9 Å, Ti at 1.7 Å, Ti at 2.3 Å"], "other_endings": [], "bonding": "shortest distance across 2.46 Å (O–K, the film's atom first); contacts within 1.17 times their covalent radii and 0.7 Å of both atoms' shortest: O–K 9.5 per nm² at 2.46–2.86 Å, Mg–S 3.2 per nm² at 2.66–2.71 Å, Mg–K 1.6 per nm² at 3.15 Å", "structure": {"cell_A": [[-8.544, 0.0, 0.0], [4.272, -7.399, 0.0], [0.0, 0.0, 53.76]], "symbols": "K S S La La S S K K S S La La S S K K S S La La S S K K S S La La S S K K S S La La S S K K S S La La S S K Mg O O O Ti Ti O O O Mg Mg O O O Ti Ti O O O Mg Mg O O O Ti Ti O O O Mg Mg O O O Ti Ti O O O Mg Mg O O O Ti Ti O O O Mg Mg O O O Ti Ti O O O Mg Mg O O O Ti Ti O O O Mg Mg O O O Ti Ti O O O Mg Mg O O O Ti Ti O O O Mg Mg O O O Ti Ti O O O Mg Mg O O O Ti Ti O O O Mg Mg O O O Ti Ti O O O Mg", "substrate_atoms": 48, "positions_from_the_learned_potential_A": [[-2.17, -3.72, 7.05], [-4.25, -4.92, 8.86], [-2.17, -1.25, 8.78], [0.02, -2.46, 10.31], [-4.29, -2.48, 10.41], [-2.11, -3.68, 11.9], [-0.03, -0.02, 11.9], [-2.14, -1.23, 13.95], [-4.27, -4.93, 13.95], [-4.27, -2.47, 16.05], [0.0, -2.47, 16.05], [0.0, -0.0, 17.58], [-2.14, -3.7, 17.58], [-2.14, -1.23, 19.12], [-4.27, -4.93, 19.12], [0.0, -2.47, 21.22], [-4.27, -2.47, 21.22], [-2.12, -3.71, 23.27], [-4.26, -7.38, 23.23], [-4.27, -4.96, 24.83], [-2.11, -1.24, 24.7], [-0.07, -2.43, 26.23], [-4.25, -2.49, 26.1], [-2.27, -3.67, 28.0], [-4.31, -0.02, 7.05], [-6.38, -1.22, 8.86], [-0.04, -4.95, 8.78], [2.15, -6.16, 10.31], [-2.16, -6.18, 10.41], [0.03, -7.38, 11.9], [2.11, -3.72, 11.9], [0.0, -4.93, 13.95], [-6.41, -1.23, 13.95], [-2.14, -6.17, 16.05], [2.14, -6.17, 16.05], [2.14, -3.7, 17.58], [-4.27, -0.0, 17.58], [0.0, -4.93, 19.12], [-6.41, -1.23, 19.12], [2.14, -6.17, 21.22], [-2.14, -6.17, 21.22], [-0.01, -7.35, 23.29], [2.13, -3.75, 23.27], [-6.44, -1.28, 24.82], [0.01, -4.91, 24.87], [2.18, -5.8, 26.54], [-2.1, -6.36, 26.57], [-3.76, -0.29, 27.97], [-2.34, -2.19, 46.71], [1.99, -6.47, 46.28], [-3.94, -6.25, 46.28], [-0.79, -1.22, 46.28], [0.51, -7.12, 45.41], [3.36, -7.12, 44.92], [-2.4, -0.43, 44.03], [-5.06, -0.54, 44.04], [0.44, -5.58, 44.03], [1.93, -4.65, 43.06], [0.51, -7.12, 42.55], [-3.68, -6.42, 41.59], [-1.06, -1.37, 41.59], [2.0, -6.16, 41.59], [3.36, -7.12, 40.77], [1.93, -4.65, 40.16], [-8.11, -0.41, 39.34], [-2.19, -0.54, 39.34], [-5.26, -5.61, 39.34], [0.51, -7.12, 38.39], [3.36, -7.12, 37.85], [-0.84, -6.42, 36.91], [1.78, -6.3, 36.91], [-3.69, -1.23, 36.91], [-2.34, -2.18, 36.09], [0.51, -7.12, 35.48], [-5.27, -0.41, 34.66], [0.66, -5.47, 34.66], [-2.41, -0.67, 34.66], [3.35, -7.11, 33.69], [-2.34, -2.19, 33.34], [2.0, -6.42, 32.23], [-3.92, -6.29, 32.21], [-0.93, -1.32, 32.13], [0.52, -7.09, 31.32], [3.38, -7.09, 30.79], [-2.39, -0.41, 30.03], [-5.16, -0.52, 30.01], [0.46, -5.6, 29.93], [1.97, -4.7, 29.03], [-2.34, -7.12, 46.71], [-2.29, -4.01, 46.28], [0.33, -3.79, 46.28], [-0.79, -6.16, 46.28], [-3.76, -4.65, 45.41], [-0.92, -4.65, 44.92], [-2.4, -5.36, 44.03], [-5.06, -5.48, 44.04], [-3.83, -3.12, 44.03], [-2.34, -2.18, 43.06], [-3.76, -4.65, 42.55], [0.59, -3.96, 41.59], [-1.06, -6.3, 41.59], [-2.27, -3.7, 41.59], [-0.91, -4.65, 40.77], [-2.34, -2.18, 40.16], [0.43, -5.35, 39.34], [-2.19, -5.47, 39.34], [-0.99, -3.14, 39.34], [-3.76, -4.65, 38.39], [-0.92, -4.65, 37.85], [-5.11, -3.96, 36.91], [-2.49, -3.83, 36.91], [-3.69, -6.16, 36.91], [-2.34, -7.12, 36.09], [-3.76, -4.65, 35.48], [-5.27, -5.35, 34.66], [-3.61, -3.0, 34.66], [-2.41, -5.61, 34.66], [-0.91, -4.65, 33.69], [-2.34, -7.13, 33.16], [-2.29, -3.84, 32.14], [0.37, -3.83, 32.22], [-0.83, -6.16, 32.23], [-3.8, -4.66, 31.29], [-0.86, -4.7, 30.82], [-2.38, -5.35, 30.01], [-5.04, -5.47, 29.95], [-3.85, -3.08, 29.98], [-2.33, -2.18, 30.78], [1.93, -4.65, 46.71], [-6.56, -1.54, 46.28], [-3.94, -1.32, 46.28], [-5.06, -3.69, 46.28], [0.51, -2.19, 45.41], [-5.19, -2.19, 44.92], [-6.67, -2.89, 44.03], [-0.79, -3.01, 44.04], [-8.1, -0.65, 44.03], [-2.34, -7.12, 43.06], [0.51, -2.18, 42.55], [-3.68, -1.49, 41.59], [-5.34, -3.83, 41.59], [-6.54, -1.23, 41.59], [-5.19, -2.18, 40.77], [-2.34, -7.12, 40.16], [-3.84, -2.88, 39.34], [-6.46, -3.0, 39.34], [-5.26, -0.67, 39.34], [0.51, -2.19, 38.39], [-5.19, -2.19, 37.85], [-0.84, -1.49, 36.91], [-6.76, -1.37, 36.91], [0.58, -3.7, 36.91], [1.93, -4.65, 36.09], [0.51, -2.18, 35.48], [-0.99, -2.88, 34.66], [-7.88, -0.54, 34.66], [-6.68, -3.14, 34.66], [-5.19, -2.2, 33.68], [1.94, -4.64, 33.17], [-6.54, -1.51, 32.21], [-3.8, -1.4, 32.14], [-5.11, -3.71, 32.21], [0.54, -2.22, 31.26], [-5.25, -2.19, 30.77], [-6.67, -2.95, 29.93], [-0.78, -3.06, 30.0], [-8.11, -0.65, 29.99], [-2.43, -7.07, 29.13]], "relaxed_positions_A": [[-2.17, -3.72, 7.05], [-4.25, -4.92, 8.86], [-2.17, -1.25, 8.78], [0.02, -2.46, 10.31], [-4.29, -2.48, 10.41], [-2.11, -3.68, 11.9], [-0.03, -0.02, 11.9], [-2.14, -1.23, 13.95], [-4.27, -4.93, 13.95], [-4.27, -2.47, 16.05], [0.0, -2.47, 16.05], [0.0, 0.0, 17.58], [-2.14, -3.7, 17.58], [-2.14, -1.23, 19.12], [-4.27, -4.93, 19.12], [0.0, -2.47, 21.22], [-4.27, -2.47, 21.22], [-2.12, -3.71, 23.3], [-4.26, -7.38, 23.25], [-4.27, -4.96, 24.84], [-2.11, -1.25, 24.72], [-0.06, -2.42, 26.25], [-4.25, -2.49, 26.12], [-2.26, -3.67, 28.02], [-4.31, -0.02, 7.05], [-6.38, -1.22, 8.86], [-0.04, -4.95, 8.78], [2.15, -6.16, 10.31], [-2.16, -6.18, 10.41], [0.03, -7.38, 11.9], [2.11, -3.72, 11.9], [0.0, -4.93, 13.95], [-6.41, -1.23, 13.95], [-2.14, -6.17, 16.05], [2.14, -6.17, 16.05], [2.14, -3.7, 17.58], [-4.27, 0.0, 17.58], [0.0, -4.93, 19.12], [-6.41, -1.23, 19.12], [2.14, -6.17, 21.22], [-2.14, -6.17, 21.22], [-0.01, -7.35, 23.31], [2.14, -3.76, 23.29], [-6.43, -1.28, 24.82], [0.02, -4.91, 24.89], [2.18, -5.8, 26.56], [-2.1, -6.35, 26.58], [-3.76, -0.29, 28.0], [-2.34, -2.18, 46.73], [1.98, -6.47, 46.3], [-3.95, -6.25, 46.3], [-0.79, -1.22, 46.3], [0.51, -7.12, 45.43], [3.35, -7.12, 44.94], [-2.4, -0.43, 44.05], [-5.06, -0.54, 44.05], [0.44, -5.58, 44.05], [1.93, -4.65, 43.08], [0.51, -7.12, 42.57], [-3.69, -6.42, 41.61], [-1.07, -1.37, 41.61], [2.0, -6.16, 41.61], [3.35, -7.12, 40.78], [1.93, -4.65, 40.18], [-8.12, -0.41, 39.36], [-2.19, -0.53, 39.35], [-5.26, -5.6, 39.35], [0.51, -7.12, 38.41], [3.35, -7.12, 37.87], [-0.84, -6.42, 36.93], [1.78, -6.3, 36.93], [-3.7, -1.23, 36.93], [-2.34, -2.18, 36.11], [0.51, -7.12, 35.5], [-5.27, -0.41, 34.68], [0.66, -5.47, 34.68], [-2.41, -0.67, 34.68], [3.35, -7.11, 33.7], [-2.34, -2.19, 33.35], [1.99, -6.42, 32.25], [-3.93, -6.29, 32.23], [-0.93, -1.32, 32.15], [0.52, -7.09, 31.33], [3.38, -7.09, 30.8], [-2.4, -0.41, 30.04], [-5.17, -0.52, 30.03], [0.46, -5.59, 29.94], [1.97, -4.69, 29.03], [-2.34, -7.12, 46.73], [-2.29, -4.01, 46.3], [0.32, -3.78, 46.3], [-0.79, -6.16, 46.3], [-3.77, -4.65, 45.43], [-0.92, -4.65, 44.94], [-2.4, -5.36, 44.05], [-5.06, -5.47, 44.05], [-3.83, -3.12, 44.05], [-2.34, -2.18, 43.08], [-3.77, -4.65, 42.57], [0.59, -3.96, 41.61], [-1.07, -6.3, 41.61], [-2.27, -3.7, 41.61], [-0.92, -4.65, 40.78], [-2.34, -2.18, 40.18], [0.43, -5.35, 39.36], [-2.19, -5.47, 39.35], [-0.99, -3.14, 39.35], [-3.77, -4.65, 38.41], [-0.92, -4.65, 37.87], [-5.11, -3.96, 36.93], [-2.49, -3.83, 36.93], [-3.7, -6.16, 36.93], [-2.34, -7.12, 36.11], [-3.76, -4.65, 35.5], [-5.27, -5.35, 34.68], [-3.62, -3.0, 34.68], [-2.41, -5.6, 34.68], [-0.91, -4.65, 33.7], [-2.35, -7.13, 33.16], [-2.29, -3.83, 32.16], [0.36, -3.82, 32.23], [-0.83, -6.16, 32.25], [-3.8, -4.66, 31.29], [-0.87, -4.7, 30.83], [-2.38, -5.35, 30.02], [-5.05, -5.47, 29.97], [-3.85, -3.08, 29.99], [-2.33, -2.18, 30.79], [1.93, -4.65, 46.73], [-6.56, -1.54, 46.3], [-3.95, -1.32, 46.3], [-5.06, -3.69, 46.3], [0.51, -2.18, 45.43], [-5.19, -2.18, 44.94], [-6.68, -2.89, 44.05], [-0.79, -3.01, 44.05], [-8.11, -0.65, 44.05], [-2.34, -7.12, 43.08], [0.51, -2.18, 42.57], [-3.69, -1.49, 41.61], [-5.34, -3.83, 41.61], [-6.54, -1.23, 41.61], [-5.19, -2.18, 40.78], [-2.34, -7.12, 40.18], [-3.84, -2.88, 39.36], [-6.46, -3.0, 39.35], [-5.26, -0.67, 39.35], [0.51, -2.18, 38.41], [-5.19, -2.18, 37.87], [-0.84, -1.49, 36.93], [-6.76, -1.37, 36.93], [0.58, -3.7, 36.93], [1.93, -4.65, 36.11], [0.51, -2.18, 35.5], [-1.0, -2.88, 34.68], [-7.89, -0.53, 34.68], [-6.68, -3.14, 34.68], [-5.19, -2.19, 33.69], [1.93, -4.64, 33.17], [-6.54, -1.52, 32.22], [-3.8, -1.4, 32.15], [-5.11, -3.7, 32.23], [0.54, -2.22, 31.26], [-5.25, -2.19, 30.77], [-6.67, -2.95, 29.95], [-0.78, -3.06, 30.02], [-8.11, -0.65, 30.0], [-2.44, -7.07, 29.12]], "largest_force_eV_per_A": 0.072}, "notes_on_the_results": {"warnings": ["KLaS₂'s bare levels, and so the dipole, are those of its partly filled plane, and may be far from a real surface's. So may the line-up, where the crystals hardly bond.", "The joined cell has rearranged, moving an atom of Mg in MgTiO₃ by 1.7 Å, and another search could end elsewhere."]}, "run_times": ["structure search with the learned potential PET-MAD and D3 (168 atoms): 625 s on 16 vCPUs (AMD EPYC).", "r²SCAN+rVV10 potentials and edges of a bulk crystal in our DFT code, 2 runs (4 to 10 atoms): 5 to 7 s each on 16 vCPUs (AMD EPYC).", "HSE06 band edges of a bulk crystal in our DFT code, 2 runs (4 to 10 atoms): 7 to 8 s each on 16 vCPUs (AMD EPYC).", "r²SCAN+rVV10 relaxation of a slab in our DFT code, 3 runs (48 to 168 atoms): 66 to 175 s each on 16 vCPUs (AMD EPYC, Intel Xeon).", "r²SCAN+rVV10 single point of a slab in our DFT code, 3 runs (48 to 168 atoms): 48 to 439 s each on 16 vCPUs (AMD EPYC, Intel Xeon)."]}